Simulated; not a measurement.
{"formula": "Sr3Lu2O6", "space_group": "I4/mmm", "property": "orbital make-up of the electronic states", "method": {"name": "r²SCAN, with Löwdin's projections of the states", "program": "our DFT code", "known_error": "In our tests on 61 crystals, our DFT code and VASP agreed within 0.05 eV on a centre and 1 point on a share nine times in ten, but another choice of orbitals often changes a share by 10 to 60% of itself, and typically moves a centre by 0.1 eV, or by 0.3 for an early metal's d and 0.7 for a metal's p."}, "notes": ["Our DFT code projects the states on free atoms' orbitals, made orthogonal by Löwdin's method, and our own script averages over energy, so counts and shares are approximate.", "A shell's centre is the mean energy of the middle 80% of its filled states, over all its element's atoms, and its marks are the means around their 10% and 90% points. Its count includes its share of the bonds, so a formally empty shell has one too.", "What a shell has below the lowest energy that is counted, as in the 2s bands of N, O and F, is left out, so its count can be short.", "Energies are from the valence-band top, and states are counted down to −12 eV. A shell may have gaps between its marks, so its centre is a mean and needn't be a level. Weight in a distant band can pull a mark far out, and the centre too.", "The shares of the highest filled and the lowest empty state are means over any states that are degenerate with them. Those within 0.3 eV can differ, since a flatter band nearby can outweigh that state.", "The rest of the states lies in shells that aren't named, such as most elements' outer s, or in no orbital, as between the atoms. At the lowest empty state it is so large that the named shells are a poor description. Most metals' empty p shells aren't projected on, so their neighbours' counts and shares take in part of that weight.", "The empty d shell of Sr is projected on for the shares, and not for the counts.", "The d shells of Sr and Lu are wide enough to take in part of the neighbours' states, so their weight in the filled states can be too high.", "r²SCAN puts Lu's filled 4f levels too high, so their centre is too shallow, and their share of the highest filled states can be too high.", "These states are calculated without spin–orbit coupling, which would split Lu 4f.", "The remaining notes are on the crystal's structure and ground state.", "The gap in r²SCAN is typically 20 to 30% too narrow, by our tests."], "structure": {"cell": {"a": 4.215, "c": 20.238}, "sites": [["Sr", "2a", 0, 0, 0], ["Sr", "4e", 0, 0, 0.1819], ["Lu", "4e", 0, 0, 0.3996], ["O", "4e", 0, 0, 0.2982], ["O", "8g", 0, 0.5, 0.0806]], "relaxed_in": "r²SCAN", "starting_structure": "a guess, made by putting other elements into a structure that a learned potential had relaxed, and scaling its cell"}, "values": {"filled_shells": {"Lu 5d": {"electrons_per_atom": 1.4, "centre_eV": -2.39, "lower_mark_eV": -3.1, "upper_mark_eV": -1.1}, "Lu 4f": {"electrons_per_atom": 14.0, "centre_eV": -1.46, "lower_mark_eV": -2.1, "upper_mark_eV": -0.8}, "O 2p": {"electrons_per_atom": 5.1, "centre_eV": -1.85, "lower_mark_eV": -2.9, "upper_mark_eV": -0.6}}, "shares_within_0.3_eV_of_the_valence_band_top_percent": {"O 2p": 64, "Lu 4f": 31, "Lu 5d": 2, "Sr 4d": 1, "the rest": 2}, "shares_within_0.3_eV_of_the_conduction_band_bottom_percent": {"Sr 4d": 38, "Lu 5d": 21, "O 2p": 7, "Lu 4f": 1, "the rest": 33}, "shares_of_the_highest_filled_state_percent": {"O 2p": 67, "Lu 4f": 28, "Lu 5d": 2, "Sr 4d": 1, "the rest": 2}, "shares_of_the_lowest_empty_state_percent": {"Sr 4d": 11, "Lu 5d": 5, "O 2p": 2, "Lu 4f": 1, "the rest": 81}}, "ground_state": {"method": "r²SCAN", "program": "our DFT code", "energy_above_hull_meV_per_atom": 125, "magnetic_order": "none"}, "run_times": {"this_property": ["Our DFT code, r²SCAN single point with density of states, 2 runs (11 atoms, 6×6×6 k-mesh, 14×14×14 k-mesh for the density of states): 16 to 19 s each on 16 vCPUs (AMD EPYC).", "Of these, the runs added for the analysis of the shells (methods run: r²SCAN) used 4.3 vCPU-minutes.", "Of these, the runs added for the analysis of the band edges (methods run: r²SCAN) used 5.1 vCPU-minutes.", "A calculation may also rest on runs that weren't added for it."]}}